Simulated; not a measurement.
{"material": "Cmcm SrSn(111) on C2/c SrAl₄O₇(110)", "family": "metals on semiconductors and insulators", "design": {"substrate": "SrAl4O7", "film": "SrSn", "fit": 1}, "method": "One abrupt interface between two stoichiometric slabs in vacuum, at 0 K, with the film strained to the substrate. Indices are on the axes of each space group's standard setting. Each crystal was relaxed beforehand in r²SCAN+rVV10 in VASP. The learned potential PET-MAD ranked its faces and endings, and with D3 chose the arrangement, and but for magnetic metals and some other magnets set the film's thinning and inner displacements and each slab's far face, which DFT holds as they are. r²SCAN+rVV10 in our DFT code (PAW, 480 eV, dipole correction) relaxed up to 6 Å on each side of the interface, and the same atoms of each slab alone, for up to three pairs of endings. The values are those of the pair with the highest work of separation less the cost of its two cuts, which is the potential's less what the bare slabs gain in DFT. Band edges are those of the unstrained bulk crystals in HSE06, plus any spin–orbit shift from r²SCAN in VASP, lined up by the atoms' potentials in each slab's middle, and followed to the interface along any field there.", "check_against_measurements": {"summary": "The barriers were compared with published measurements on 249 pairs, whatever face was measured and with a pair's two barriers related by its measured gap, and were 0.45 eV off for electrons and 0.53 for holes (root mean square), with the largest misses on wide gaps. Their differences between two substrates under one metal beat predicting none, though for electrons only narrowly without the gaps of over 5 eV, but those between two metals on one substrate didn't: they were 0.44 eV off against 0.38, though 70% of those measured at 0.2 eV or more had the right sign. The works were compared with those of 62 pairs, mostly from liquid drops on ceramics or glass and then raised by 28% (the median by which the solid metals' calculated surface energies exceed their liquids' measured surface tensions), and were 0.76 J/m² too high on average, most of all on nitrides, SiC and diamond, and their differences were worse than predicting none (1.04 against 0.54 J/m²). The dipole is unchecked. Where two metals' barriers were calculated to differ by 0.65 eV or more, the measured difference was typically a third of that, so a ranking of metals is the calculation's, and may not hold in real contacts. The 25 electron barriers that were calculated at 0.6 eV or less, with 1.5 eV or more for holes, were 0.5 eV too low on average. About a fifth of the library was added after this comparison: most of its magnets, ordered alloys and semimetals, every crystal of over 24 atoms, and those with Pr, Nd or a noble gas. Eleven electron barriers with those metals, seven of them Cr's, were then 0.77 eV off, or 0.43 without Cr on BN, which was 2.2 eV too low. Three more were stopped unfinished.", "properties": {"electron barrier": {"bar": "missed, with an error in a change of substrate of 0.63 eV, against a bar of 0.40 and 1.31 for predicting no change", "least_change_taken_as_resolved": "0.65 eV"}, "hole barrier": {"bar": "missed, with an error in a change of substrate of 0.80 eV, against a bar of 0.40 and 1.71 for predicting no change", "least_change_taken_as_resolved": "0.8 eV"}}, "failed": {"a barrier's change between two metals on one substrate": "an error of 0.44 eV, against a bar of 0.40 and 0.38 for predicting no change", "work of separation": "an error in a change of 1.04 J/m², against a bar of 0.45 and 0.54 for predicting no change"}}, "known_limit": "Against measurements of liquid metals on crystals with a gap, this method's works of separation did worse than predicting no change. They are those of ideal, clean faces, and can be many times the measured ones, above all on diamond, SiC and nitrides.", "warnings": ["Nothing tests how far the two crystals would react in time, or whether this interface could be grown. Other faces, endings or oxygen contents can give very different values."], "caution": "Some of these results are doubtful; see the notes after them.", "substrate": {"formula": "SrAl4O7", "space_group": "C2/c", "lattice_lengths_A": [13.008, 9.011, 5.534], "face": "(110)", "cells_in_the_ending": 1, "outer_planes_before_relaxing": "AlO, O₂ at 0.5 Å, Sr at 0.8 Å, AlO at 1.3 Å", "on_the_relaxed_bare_face": "each element's outermost atom lies at a depth of 0.0 Å for O, 0.5 Å for Al and 0.8 Å for Sr", "hse06_gap_eV": 5.59, "r2scan_rvv10_gap_without_spin_orbit_coupling_eV": 4.42, "spin_orbit_coupling_included": true, "bare_ionisation_energy_eV": 6.87, "bare_electron_affinity_eV": 1.28}, "film": {"formula": "SrSn", "space_group": "Cmcm", "lattice_lengths_A": [5.071, 12.067, 4.5], "face": "(111)", "cells_in_the_ending": 1, "outer_planes_before_relaxing": "SrSn, SrSn at 1.0 Å", "on_the_relaxed_bare_face": "each element's outermost atom lies at a depth of 0.0 Å for Sn and 0.1 Å for Sr", "note": "The lattice lengths are the unstrained crystal's, and the bare levels the strained film's.", "bare_work_function_eV": 3.45}, "fit": "3 cells of SrSn(111) on 3 of SrAl₄O₇(110), with [11-2] along [1-10], in 127.9 Å² and 264 atoms; the film is strained by +1.6% and −1.2% in the plane and +0.0% along its normal", "values": {"electron_barrier_eV": 1.39, "hole_barrier_eV": 4.2, "work_of_separation_J_per_m2": 1.46, "shortest_distance_across_A": 2.34, "interface_dipole_eV": 0.78}, "standard_errors": {}, "definitions": {"electron_barrier_eV": "The substrate's conduction edge less the Fermi level.", "hole_barrier_eV": "The Fermi level less the substrate's valence edge.", "work_of_separation_J_per_m2": "The energy to part the interface into two relaxed slabs, with the film still strained.", "shortest_distance_across_A": "The shortest distance between an atom of the substrate and one of the film.", "interface_dipole_eV": "How far joining raises the film's levels against the substrate's, from where a common vacuum level puts them."}, "search": ["the learned potential PET-MAD, with D3's dispersion, relaxed 32 placings, and has a work of separation of 1.52 J/m² for this one", "SrAl₄O₇ ends, before relaxing and in one cell of its face, in AlO, O₂ at 0.5 Å, Sr at 0.8 Å, AlO at 1.3 Å", "SrSn ends, before relaxing and in one cell of its face, in SrSn, SrSn at 1.0 Å"], "other_endings": [], "bonding": "shortest distance across 2.34 Å (Sr–O, the film's atom first); contacts within 1.17 times their covalent radii and 0.7 Å of both atoms' shortest: Sr–O 7.8 per nm² at 2.34–2.97 Å, Sn–Al 2.3 per nm² at 2.65–2.85 Å, Sr–Al 0.8 per nm² at 3.26 Å, Sn–Sr 1.6 per nm² at 3.27–3.61 Å", "structure": {"cell_A": [[-1.801, 7.704, 0.0], [-16.602, 0.0, 0.0], [0.0, 0.0, 48.0]], "symbols": "O Al O O Sr O Al Al O O Al O O Al O O Al Al O Sr O O Al O O Al O O Sr O Al Al O O Al O O Al O O Al Al O Sr O O Al O O Al O O Sr O Al Al O O Al O O Al O O Al Al O Sr O O Al O O Al O O Sr O Al Al O O Al O O Al O O Al Al O Sr O O Al O O Al O O Sr O Al Al O O Al O O Al O O Al Al O Sr O O Al O O Al O O Sr O Al Al O O Al O O Al O O Al Al O Sr O O Al O O Al O O Sr O Al Al O O Al O O Al O O Al Al O Sr O O Al O O Al O O Sr O Al Al O O Al O O Al O O Al Al O Sr O O Al O O Al O O Sr O Al Al O O Al O O Al O O Al Al O Sr O O Al O Sn Sr Sr Sn Sn Sr Sr Sn Sn Sr Sr Sn Sn Sr Sr Sn Sn Sr Sr Sn Sn Sr Sr Sn Sn Sr Sr Sn Sn Sr Sr Sn Sn Sr Sr Sn Sn Sr Sr Sn Sn Sr Sr Sn Sn Sr Sr Sn", "substrate_atoms": 216, "positions_from_the_learned_potential_A": [[-8.05, 6.04, 7.32], [-12.15, 5.31, 7.77], [-8.66, 1.97, 7.84], [-10.88, 6.39, 7.98], [-10.61, 0.81, 8.09], [-6.56, 3.84, 8.65], [-9.27, 6.12, 8.59], [-8.21, 3.03, 9.07], [-9.34, 4.46, 9.34], [-8.64, 7.38, 9.6], [-10.88, 3.79, 10.0], [-10.54, 2.11, 10.27], [-7.76, 2.39, 10.66], [-7.4, 0.7, 10.88], [-11.42, 4.8, 11.27], [-8.98, 0.02, 11.43], [-10.17, 1.31, 11.77], [-10.88, 6.13, 12.23], [-6.22, 0.6, 12.24], [-7.75, 3.87, 12.71], [-9.3, 5.87, 12.95], [-9.62, 2.23, 13.12], [-8.11, 7.03, 13.5], [-12.07, 6.28, 13.51], [-11.74, 3.46, 14.68], [-10.16, 2.7, 14.69], [-8.65, 7.5, 15.08], [-8.97, 3.87, 15.25], [-10.52, 5.87, 15.49], [-10.25, 1.43, 15.95], [-7.39, 3.62, 15.97], [-6.31, 0.72, 16.43], [-7.49, 2.02, 16.77], [-6.85, 4.96, 16.91], [-9.08, 1.35, 17.3], [-10.52, 7.37, 17.57], [-7.75, 7.64, 17.94], [-7.4, 5.96, 18.21], [-9.62, 2.34, 18.6], [-8.98, 5.28, 18.74], [-10.16, 6.58, 19.08], [-9.08, 3.68, 19.54], [-11.75, 5.87, 19.55], [-5.95, 1.43, 20.02], [-7.5, 3.44, 20.25], [-9.62, 7.5, 20.43], [-11.84, 4.6, 20.81], [-10.27, 3.84, 20.82], [-9.93, 1.02, 21.99], [-8.36, 0.27, 22.0], [-6.85, 5.07, 22.39], [-7.17, 1.43, 22.56], [-8.72, 3.44, 22.8], [-10.22, 6.68, 23.24], [-11.12, 1.19, 23.27], [-11.8, 5.98, 23.69], [-7.47, 7.29, 24.1], [-10.6, 2.51, 24.25], [-9.06, 6.62, 24.61], [-8.66, 4.96, 24.95], [-11.43, 5.2, 25.19], [-11.12, 3.53, 25.54], [-9.71, 7.65, 25.84], [-7.16, 2.89, 26.2], [-8.35, 4.25, 26.51], [-7.32, 1.24, 26.82], [-9.9, 3.38, 26.84], [-11.94, 7.01, 26.77], [-11.39, 1.15, 27.8], [-7.81, 5.16, 27.9], [-10.05, 2.23, 28.23], [-8.5, 1.3, 28.14], [-2.52, 6.04, 7.32], [-6.61, 5.31, 7.77], [-3.12, 1.97, 7.84], [-5.34, 6.39, 7.98], [-5.08, 0.81, 8.09], [-1.03, 3.84, 8.65], [-3.74, 6.12, 8.59], [-2.67, 3.03, 9.07], [-3.8, 4.46, 9.34], [-3.11, 7.38, 9.6], [-5.35, 3.79, 10.0], [-5.01, 2.11, 10.27], [-2.23, 2.39, 10.66], [-1.86, 0.7, 10.88], [-5.89, 4.8, 11.27], [-3.45, 0.02, 11.43], [-4.63, 1.31, 11.77], [-5.34, 6.13, 12.23], [-0.69, 0.6, 12.24], [-2.22, 3.87, 12.71], [-3.77, 5.87, 12.95], [-4.09, 2.23, 13.12], [-2.58, 7.03, 13.5], [-6.54, 6.28, 13.51], [-6.2, 3.46, 14.68], [-4.63, 2.7, 14.69], [-3.12, 7.5, 15.08], [-3.43, 3.87, 15.25], [-4.99, 5.87, 15.49], [-4.72, 1.43, 15.95], [-1.86, 3.62, 15.97], [-0.78, 0.72, 16.43], [-1.95, 2.02, 16.77], [-1.32, 4.96, 16.91], [-3.54, 1.35, 17.3], [-4.99, 7.37, 17.57], [-2.22, 7.64, 17.94], [-1.86, 5.96, 18.21], [-4.08, 2.34, 18.6], [-3.45, 5.28, 18.74], [-4.63, 6.58, 19.08], [-3.54, 3.68, 19.54], [-6.22, 5.87, 19.55], [-0.42, 1.43, 20.02], [-1.97, 3.44, 20.25], [-4.09, 7.5, 20.43], [-6.31, 4.6, 20.81], [-4.74, 3.84, 20.82], [-4.4, 1.02, 21.99], [-2.83, 0.27, 22.0], [-1.32, 5.07, 22.39], [-1.63, 1.43, 22.56], [-3.18, 3.44, 22.8], [-4.71, 6.71, 23.28], [-5.59, 1.17, 23.26], [-6.3, 5.97, 23.74], [-1.92, 7.29, 24.08], [-5.07, 2.5, 24.24], [-3.51, 6.6, 24.6], [-3.21, 4.9, 24.89], [-5.91, 5.18, 25.26], [-5.59, 3.49, 25.54], [-3.96, 7.6, 25.92], [-1.64, 2.88, 26.14], [-2.87, 4.17, 26.44], [-1.73, 1.26, 26.89], [-4.42, 3.31, 26.92], [-5.8, 6.55, 27.31], [-5.75, 0.78, 27.51], [-2.47, 5.22, 27.74], [-4.55, 1.94, 28.13], [-2.96, 1.21, 28.14], [-13.59, 6.04, 7.32], [-17.68, 5.31, 7.77], [-14.19, 1.97, 7.84], [-16.41, 6.39, 7.98], [-16.15, 0.81, 8.09], [-12.1, 3.84, 8.65], [-14.8, 6.12, 8.59], [-13.74, 3.03, 9.07], [-14.87, 4.46, 9.34], [-14.18, 7.38, 9.6], [-16.41, 3.79, 10.0], [-16.08, 2.11, 10.27], [-13.3, 2.39, 10.66], [-12.93, 0.7, 10.88], [-16.96, 4.8, 11.27], [-14.52, 0.02, 11.43], [-15.7, 1.31, 11.77], [-16.41, 6.13, 12.23], [-11.75, 0.6, 12.24], [-13.29, 3.87, 12.71], [-14.84, 5.87, 12.95], [-15.15, 2.23, 13.12], [-13.65, 7.03, 13.5], [-17.61, 6.28, 13.51], [-17.27, 3.46, 14.68], [-15.7, 2.7, 14.69], [-14.19, 7.5, 15.08], [-14.5, 3.87, 15.25], [-16.05, 5.87, 15.49], [-15.79, 1.43, 15.95], [-12.93, 3.62, 15.97], [-11.84, 0.72, 16.43], [-13.02, 2.02, 16.77], [-12.39, 4.96, 16.91], [-14.61, 1.35, 17.3], [-16.05, 7.37, 17.57], [-13.29, 7.64, 17.94], [-12.93, 5.96, 18.21], [-15.15, 2.34, 18.6], [-14.52, 5.28, 18.74], [-15.7, 6.58, 19.08], [-14.61, 3.68, 19.54], [-17.29, 5.87, 19.55], [-11.49, 1.43, 20.02], [-13.04, 3.44, 20.25], [-15.15, 7.5, 20.43], [-17.38, 4.6, 20.81], [-15.8, 3.84, 20.82], [-15.47, 1.02, 21.99], [-13.89, 0.27, 22.0], [-12.39, 5.07, 22.39], [-12.7, 1.43, 22.56], [-14.25, 3.44, 22.8], [-15.76, 6.72, 23.29], [-16.66, 1.19, 23.27], [-17.35, 5.99, 23.71], [-12.96, 7.31, 24.15], [-16.13, 2.51, 24.27], [-14.6, 6.65, 24.64], [-14.24, 4.98, 24.95], [-17.03, 5.22, 25.23], [-16.66, 3.55, 25.54], [-15.07, 7.66, 25.96], [-12.74, 2.93, 26.11], [-13.88, 4.28, 26.52], [-12.89, 1.36, 26.91], [-15.51, 3.55, 26.92], [-17.22, 6.77, 27.2], [-16.84, 1.11, 27.81], [-13.28, 5.29, 27.78], [-15.66, 2.35, 28.23], [-14.15, 1.49, 28.11], [-16.79, 7.32, 40.68], [-1.83, 4.34, 40.53], [-1.82, 0.2, 39.86], [-15.66, 2.26, 39.72], [-3.26, 5.17, 37.51], [-17.11, 7.28, 37.29], [-17.17, 3.08, 36.6], [-2.17, 0.08, 36.39], [-0.22, 0.35, 34.17], [-3.67, 5.12, 33.83], [-15.96, 5.98, 33.52], [-0.95, 2.96, 33.09], [-5.6, 6.49, 30.91], [-1.26, 0.73, 30.19], [-12.95, 1.4, 30.17], [-16.68, 6.39, 30.49], [-10.66, 4.75, 40.68], [-12.3, 1.78, 40.53], [-14.08, 5.33, 39.86], [-11.33, 7.4, 39.72], [-13.73, 2.61, 37.51], [-10.97, 4.71, 37.29], [-11.03, 0.52, 36.6], [-14.44, 5.22, 36.39], [-12.51, 5.51, 34.2], [-14.13, 2.51, 33.96], [-9.83, 3.5, 33.51], [-11.48, 0.43, 33.27], [-15.85, 3.54, 30.78], [-13.24, 5.54, 30.13], [-8.78, 7.04, 29.43], [-10.53, 3.65, 30.42], [-4.52, 2.18, 40.68], [-7.96, 6.91, 40.53], [-7.95, 2.76, 39.86], [-5.19, 4.83, 39.72], [-7.6, 0.04, 37.51], [-4.84, 2.15, 37.29], [-6.7, 5.65, 36.6], [-8.31, 2.65, 36.39], [-6.35, 2.97, 34.1], [-9.74, 7.69, 33.96], [-3.65, 0.92, 33.6], [-7.16, 5.61, 33.17], [-9.65, 0.9, 31.14], [-7.33, 3.65, 29.87], [-2.67, 4.46, 29.92], [-4.8, 1.78, 30.85]], "relaxed_positions_A": [[-8.05, 6.04, 7.32], [-12.15, 5.31, 7.77], [-8.66, 1.97, 7.84], [-10.88, 6.39, 7.98], [-10.61, 0.81, 8.09], [-6.56, 3.84, 8.65], [-9.27, 6.12, 8.59], [-8.21, 3.03, 9.07], [-9.34, 4.46, 9.34], [-8.64, 7.38, 9.6], [-10.88, 3.79, 10.0], [-10.54, 2.11, 10.27], [-7.76, 2.39, 10.66], [-7.4, 0.7, 10.88], [-11.42, 4.8, 11.27], [-8.98, 0.02, 11.43], [-10.17, 1.31, 11.77], [-10.88, 6.13, 12.23], [-6.22, 0.6, 12.24], [-7.75, 3.87, 12.71], [-9.3, 5.87, 12.95], [-9.62, 2.23, 13.12], [-8.11, 7.03, 13.5], [-12.07, 6.28, 13.51], [-11.74, 3.46, 14.68], [-10.16, 2.7, 14.69], [-8.65, 7.5, 15.08], [-8.97, 3.87, 15.25], [-10.52, 5.87, 15.49], [-10.25, 1.43, 15.95], [-7.39, 3.62, 15.97], [-6.31, 0.72, 16.43], [-7.49, 2.02, 16.77], [-6.85, 4.96, 16.91], [-9.08, 1.35, 17.3], [-10.52, 7.37, 17.57], [-7.75, 7.64, 17.94], [-7.4, 5.96, 18.21], [-9.62, 2.34, 18.6], [-8.98, 5.28, 18.74], [-10.16, 6.58, 19.08], [-9.08, 3.68, 19.54], [-11.75, 5.87, 19.55], [-5.95, 1.43, 20.02], [-7.5, 3.44, 20.25], [-9.62, 7.5, 20.43], [-11.84, 4.6, 20.81], [-10.27, 3.84, 20.82], [-9.93, 1.02, 21.99], [-8.36, 0.27, 22.0], [-6.85, 5.07, 22.39], [-7.17, 1.43, 22.56], [-8.72, 3.44, 22.8], [-10.22, 6.68, 23.23], [-11.13, 1.2, 23.28], [-11.82, 5.99, 23.71], [-7.47, 7.29, 24.08], [-10.61, 2.55, 24.21], [-9.06, 6.6, 24.6], [-8.62, 4.96, 24.92], [-11.4, 5.21, 25.2], [-11.11, 3.53, 25.54], [-9.69, 7.64, 25.83], [-7.14, 2.88, 26.17], [-8.32, 4.24, 26.49], [-7.29, 1.23, 26.81], [-9.87, 3.37, 26.8], [-11.85, 6.96, 26.89], [-11.35, 1.14, 27.71], [-7.78, 5.15, 27.88], [-10.04, 2.23, 28.2], [-8.49, 1.3, 28.11], [-2.52, 6.04, 7.32], [-6.61, 5.31, 7.77], [-3.12, 1.97, 7.84], [-5.34, 6.39, 7.98], [-5.08, 0.81, 8.09], [-1.03, 3.84, 8.65], [-3.74, 6.12, 8.59], [-2.67, 3.03, 9.07], [-3.8, 4.46, 9.34], [-3.11, 7.38, 9.6], [-5.35, 3.79, 10.0], [-5.01, 2.11, 10.27], [-2.23, 2.39, 10.66], [-1.86, 0.7, 10.88], [-5.89, 4.8, 11.27], [-3.45, 0.02, 11.43], [-4.63, 1.31, 11.77], [-5.34, 6.13, 12.23], [-0.69, 0.6, 12.24], [-2.22, 3.87, 12.71], [-3.77, 5.87, 12.95], [-4.09, 2.23, 13.12], [-2.58, 7.03, 13.5], [-6.54, 6.28, 13.51], [-6.2, 3.46, 14.68], [-4.63, 2.7, 14.69], [-3.12, 7.5, 15.08], [-3.43, 3.87, 15.25], [-4.99, 5.87, 15.49], [-4.72, 1.43, 15.95], [-1.86, 3.62, 15.97], [-0.78, 0.72, 16.43], [-1.95, 2.02, 16.77], [-1.32, 4.96, 16.91], [-3.54, 1.35, 17.3], [-4.99, 7.37, 17.57], [-2.22, 7.64, 17.94], [-1.86, 5.96, 18.21], [-4.08, 2.34, 18.6], [-3.45, 5.28, 18.74], [-4.63, 6.58, 19.08], [-3.54, 3.68, 19.54], [-6.22, 5.87, 19.55], [-0.42, 1.43, 20.02], [-1.97, 3.44, 20.25], [-4.09, 7.5, 20.43], [-6.31, 4.6, 20.81], [-4.74, 3.84, 20.82], [-4.4, 1.02, 21.99], [-2.83, 0.27, 22.0], [-1.32, 5.07, 22.39], [-1.63, 1.43, 22.56], [-3.18, 3.44, 22.8], [-4.71, 6.7, 23.26], [-5.59, 1.17, 23.27], [-6.3, 5.97, 23.75], [-1.92, 7.28, 24.06], [-5.07, 2.53, 24.2], [-3.51, 6.58, 24.59], [-3.17, 4.89, 24.87], [-5.87, 5.19, 25.26], [-5.57, 3.49, 25.53], [-3.94, 7.61, 25.89], [-1.62, 2.88, 26.15], [-2.86, 4.17, 26.43], [-1.72, 1.26, 26.88], [-4.4, 3.29, 26.88], [-5.77, 6.54, 27.34], [-5.72, 0.77, 27.48], [-2.51, 5.24, 27.73], [-4.53, 1.94, 28.12], [-2.95, 1.16, 28.1], [-13.59, 6.04, 7.32], [-17.68, 5.31, 7.77], [-14.19, 1.97, 7.84], [-16.41, 6.39, 7.98], [-16.15, 0.81, 8.09], [-12.1, 3.84, 8.65], [-14.8, 6.12, 8.59], [-13.74, 3.03, 9.07], [-14.87, 4.46, 9.34], [-14.18, 7.38, 9.6], [-16.41, 3.79, 10.0], [-16.08, 2.11, 10.27], [-13.3, 2.39, 10.66], [-12.93, 0.7, 10.88], [-16.96, 4.8, 11.27], [-14.52, 0.02, 11.43], [-15.7, 1.31, 11.77], [-16.41, 6.13, 12.23], [-11.75, 0.6, 12.24], [-13.29, 3.87, 12.71], [-14.84, 5.87, 12.95], [-15.15, 2.23, 13.12], [-13.65, 7.03, 13.5], [-17.61, 6.28, 13.51], [-17.27, 3.46, 14.68], [-15.7, 2.7, 14.69], [-14.19, 7.5, 15.08], [-14.5, 3.87, 15.25], [-16.05, 5.87, 15.49], [-15.79, 1.43, 15.95], [-12.93, 3.62, 15.97], [-11.84, 0.72, 16.43], [-13.02, 2.02, 16.77], [-12.39, 4.96, 16.91], [-14.61, 1.35, 17.3], [-16.05, 7.37, 17.57], [-13.29, 7.64, 17.94], [-12.93, 5.96, 18.21], [-15.15, 2.34, 18.6], [-14.52, 5.28, 18.74], [-15.7, 6.58, 19.08], [-14.61, 3.68, 19.54], [-17.29, 5.87, 19.55], [-11.49, 1.43, 20.02], [-13.04, 3.44, 20.25], [-15.15, 7.5, 20.43], [-17.38, 4.6, 20.81], [-15.8, 3.84, 20.82], [-15.47, 1.02, 21.99], [-13.89, 0.27, 22.0], [-12.39, 5.07, 22.39], [-12.7, 1.43, 22.56], [-14.25, 3.44, 22.8], [-15.76, 6.71, 23.26], [-16.66, 1.19, 23.28], [-17.35, 5.99, 23.72], [-12.97, 7.31, 24.14], [-16.13, 2.53, 24.25], [-14.61, 6.65, 24.64], [-14.22, 4.98, 24.93], [-17.0, 5.23, 25.23], [-16.65, 3.56, 25.55], [-15.12, 7.68, 25.93], [-12.73, 2.94, 26.09], [-13.88, 4.28, 26.51], [-12.88, 1.35, 26.89], [-15.5, 3.54, 26.91], [-17.23, 6.79, 27.2], [-16.83, 1.12, 27.81], [-13.28, 5.27, 27.78], [-15.65, 2.37, 28.25], [-14.13, 1.52, 28.11], [-16.96, 7.43, 40.73], [-1.99, 4.46, 40.58], [-1.98, 0.31, 39.92], [-15.83, 2.37, 39.78], [-3.43, 5.29, 37.57], [-17.27, 7.4, 37.35], [-17.33, 3.2, 36.65], [-2.34, 0.2, 36.45], [-0.38, 0.44, 34.27], [-3.84, 5.2, 33.92], [-16.1, 6.08, 33.5], [-1.08, 3.04, 33.13], [-5.62, 6.47, 30.95], [-1.28, 0.75, 30.22], [-12.96, 1.4, 30.19], [-16.61, 6.38, 30.38], [-10.82, 4.86, 40.73], [-12.46, 1.89, 40.58], [-14.25, 5.45, 39.92], [-11.49, 7.51, 39.78], [-13.9, 2.72, 37.57], [-11.14, 4.83, 37.35], [-11.2, 0.63, 36.65], [-14.61, 5.33, 36.45], [-12.64, 5.6, 34.29], [-14.28, 2.61, 34.02], [-9.96, 3.57, 33.48], [-11.58, 0.49, 33.27], [-15.89, 3.54, 30.84], [-13.28, 5.54, 30.14], [-8.78, 7.06, 29.46], [-10.56, 3.69, 30.35], [-4.69, 2.3, 40.73], [-8.13, 7.03, 40.58], [-8.11, 2.88, 39.92], [-5.36, 4.94, 39.78], [-7.76, 0.15, 37.57], [-5.0, 2.26, 37.35], [-6.87, 5.77, 36.65], [-8.47, 2.76, 36.45], [-6.53, 3.08, 34.25], [-9.88, 7.77, 34.03], [-3.8, 1.01, 33.61], [-7.3, 5.7, 33.2], [-9.68, 0.92, 31.17], [-7.35, 3.65, 29.93], [-2.69, 4.52, 29.95], [-4.79, 1.81, 30.79]], "largest_force_eV_per_A": 0.024}, "notes_on_the_results": {"warnings": ["The joined cell has rearranged, moving an atom of Sn in SrSn by 1.4 Å, and another search could end elsewhere."]}, "run_times": ["structure search with the learned potential PET-MAD and D3 (264 atoms): 979 s on 16 vCPUs (AMD EPYC).", "r²SCAN+rVV10 potentials and edges of a bulk crystal in our DFT code (24 atoms): 6 s on 16 vCPUs (AMD EPYC).", "HSE06 band edges of a bulk crystal in our DFT code (24 atoms): 15 s on 16 vCPUs (AMD EPYC).", "r²SCAN+rVV10 relaxation of a slab in our DFT code, 3 runs (48 to 264 atoms): 64 to 930 s each on 16 vCPUs (AMD EPYC).", "r²SCAN+rVV10 single point of a slab in our DFT code, 3 runs (48 to 264 atoms): 52 to 511 s each on 16 vCPUs (AMD EPYC)."]}